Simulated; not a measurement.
{"property": "nucleation of a metal on a surface: a small cluster, flat against heaped", "metal": "Rh", "atoms": 6, "substrate": "bare RuO₂(110)", "series": ["Rh clusters on bare RuO₂(110), by the number of atoms", "Clusters of 6 atoms on bare RuO₂(110), by the metal", "Clusters of 6 Rh atoms, by the substrate"], "slab": "The slab was cut from the bulk crystal, with 3 trilayers. The lowest is held at the bulk's places. Its cell has 108 atoms. This slab's lowest state is magnetic in r²SCAN+rVV10, and more weakly so in RPBE, which wasn't checked against a measurement.", "method": "Plane-wave PAW DFT, with a dipole correction, a 3×3 k-mesh and 0.15 eV of Gaussian smearing, from which the energies are extrapolated to none. PBEsol (cutoff 510 eV) chose the structures. r²SCAN+rVV10 (570 eV) and RPBE (510 eV) relaxed those again wherever they give a value, with no wider search. All are on r²SCAN+rVV10's lattice. In the DFT code each final energy had a search for lower electronic states with collinear spins, which doesn't try every magnetic order. There is no spin–orbit, zero-point or thermal term, and no vibrations were calculated. The free atom is in each method's lowest state, which needn't be the real atom's.", "search": "The learned potentials PET-MAD-S v1.6.0 and PET-OMat-S v1.0.0 (with D3) and a third one relaxed 490 random, grown and altered starts, and any that split or came within 4.3 Å of its periodic image was dropped. PBEsol at 450 eV on a 2×2 k-mesh shifted off Γ began to relax 23 of their low structures, and went on with 8, of which 4 had the full settings. A potential also chose some of the relaxations' steps, but every structure here ends on DFT's own forces (at most 0.06 eV/Å, or 0.08 in the other relaxed methods).", "definitions": "A cluster is heaped if an atom sits on top of others, or stands over 1.2 Å above one and clearly further from the slab, so an upright one counts. Any other is called flat, and can be tilted, puckered or even three-dimensional. Either may be a saddle. One under which a bond of the slab has parted counts apart, as reacted. Reactions, alloying and defects weren't searched for. But for their difference, the energies are of the lower of flat and heaped, and a positive binding is a gain.", "known_errors": "This method missed our own marks against measurements. In r²SCAN+rVV10, dimers' binding on metals had a median error of 47% (0.09 eV; always guessing the measured median gives 34%), too strong in 6 of 14, with the right sign in 10 of 11 changes over 0.1 eV. Lone atoms' binding, nearly all on metals, had a median error of 26% (0.53 eV; always guessing the measured median gives 15%), too strong in 21 of 26, with the right sign in 48 of 62 changes over 0.1 eV. Whether the flat cluster of six is the lower gave the observed wetting in 50 of 59 pairs, and wrongly said 'wets' in 9 and 'does not wet' in 0, while guessing that metals alone are wetted gets 50. No nitride, silica or passivated face was among these. A search of twice the effort from another seed, on 25 random pairs of this sort, ended over 0.1 eV lower for 8 of 129 structures and as much higher for 1 (by at most 1.2 eV, or 11% of that one's binding against free atoms). It found 6 forms that the first hadn't, and missed 3. With a denser mesh (and a metal one layer thicker) or a wider sheet, the binding per atom of 12 clusters of four against free atoms moved by at most 0.09 eV (2%). Heaped less flat moved by at most 0.11 eV (10% of its mean size), but for one case whose new search missed the lowest heap, by 2.0 eV.", "doubts": ["Some of these results are doubtful; see the notes after them."], "energies_eV": {"heaped less flat, for the whole cluster (positive if flat is lower)": {"PBEsol": -0.17, "r²SCAN+rVV10": 0.17, "RPBE": -0.41}, "binding per atom, against lone adatoms": {"PBEsol": 1.2, "r²SCAN+rVV10": 1.12, "RPBE": 1.13}, "binding of the last atom, against a lone adatom": {"PBEsol": 1.01, "r²SCAN+rVV10": 0.89, "RPBE": 0.58}, "energy per atom over the bulk metal": {"PBEsol": 1.49, "r²SCAN+rVV10": 1.42, "RPBE": 1.33}, "binding per atom, against free atoms": {"PBEsol": 5.18, "r²SCAN+rVV10": 4.37, "RPBE": 3.65}, "binding against two clusters, of 4 and 2 atoms": {"PBEsol": 1.59, "r²SCAN+rVV10": 1.63, "RPBE": 1.7}, "binding against two clusters, of 3 and 3 atoms": {"PBEsol": 2.34, "r²SCAN+rVV10": 1.65, "RPBE": 2.02}}, "agreement_on_the_sign": {"heaped less flat, for the whole cluster (positive if flat is lower)": "the methods disagree", "binding per atom, against lone adatoms": "all 3 methods agree"}, "structures_in_PBEsol": {"surface_cell_ang": [[11.25, 0.0], [-4.16, 10.45]], "flat": {"shape": "planar", "raised_atoms": 0, "distances_between_neighbours_ang": [2.42, 2.43, 2.44, 2.44, 2.45, 2.52, 2.52, 3.27, 3.27], "each_atom's_nearest_in_the_slab_ang": ["O 2.02", "O 2.02", "O 2.02", "O 1.98", "O 2.02, O 2.07", "O 2.00"], "heights_over_the_clean_slab's_highest_atom_but_H_ang": [0.97, 0.99, 1.09, 0.98, 0.79, 1.02], "largest_move_of_a_slab_atom_but_H_ang": 0.39, "bader_charge_e": 1.7, "atoms'_Hirshfeld_moments_muB": [0.0, -0.1, 0.0, -0.1, 0.0, -0.2], "moment_of_the_cell_muB": 3.2, "work_function_eV": 4.81, "binding_within_the_cluster_lifted_off_and_frozen_eV": 19.27, "binding_of_that_frozen_cluster_to_the_slab_eV": 11.64, "distance_to_its_periodic_image_ang": 5.7, "atoms_from_its_middle_ang": ["Rh -0.54 -1.12 0.00", "Rh 0.52 1.06 0.01", "Rh 1.51 -2.42 0.12", "Rh 2.60 -0.22 0.01", "Rh -2.64 0.25 -0.18", "Rh -1.46 2.46 0.05"], "nearest_slab_atoms_ang": ["O 4.09 0.74 -0.87", "O -1.03 4.17 -0.89", "O 0.81 -4.04 -0.86", "O 1.55 2.52 -0.92", "O -2.08 -0.06 -2.10", "O -1.76 -2.44 -0.93", "O -4.34 -0.70 -0.88", "Ru 2.41 -1.66 -2.11", "Ru -0.07 0.05 -2.24", "Ru -2.68 1.86 -2.17", "O -0.70 1.93 -2.41", "O 1.86 0.23 -2.50", "O 0.47 -1.85 -2.44", "Ru -3.19 -1.76 -2.11", "O 3.09 -3.56 -2.05", "Ru 2.94 1.79 -2.13", "Ru 0.38 3.53 -2.13", "O 4.42 -1.58 -2.06", "O -4.66 1.71 -2.03", "O -3.33 3.70 -2.11", "Ru -0.58 -3.44 -2.14"]}, "heaped": {"shape": "three-dimensional", "raised_atoms": 1, "distances_between_neighbours_ang": [2.39, 2.43, 2.46, 2.47, 2.49, 2.5, 2.55, 2.61, 2.82, 2.86, 3.3], "each_atom's_nearest_in_the_slab_ang": ["O 1.98, O 2.12", "O 1.97", "O 2.10, O 2.16", "O 2.03, O 2.05", "O 3.79", "O 1.97"], "heights_over_the_clean_slab's_highest_atom_but_H_ang": [0.76, 1.17, 0.84, 0.71, 2.64, 1.0], "largest_move_of_a_slab_atom_but_H_ang": 0.38, "bader_charge_e": 1.72, "atoms'_Hirshfeld_moments_muB": [0.0, 0.0, 0.0, 0.0, 0.0, 0.0], "moment_of_the_cell_muB": 3.7, "work_function_eV": 4.51, "binding_within_the_cluster_lifted_off_and_frozen_eV": 19.7, "binding_of_that_frozen_cluster_to_the_slab_eV": 11.38, "distance_to_its_periodic_image_ang": 6.1, "atoms_from_its_middle_ang": ["Rh -0.59 2.15 -0.43", "Rh -2.26 0.37 -0.02", "Rh 1.62 0.34 -0.34", "Rh 1.72 -2.47 -0.48", "Rh -0.14 0.75 1.45", "Rh -0.35 -1.13 -0.19"], "nearest_slab_atoms_ang": ["O -1.17 -2.64 -1.14", "O -3.56 -0.77 -0.97", "O -0.32 3.99 -1.11", "O 1.19 -2.08 -2.40", "O 1.44 -4.42 -1.08", "O 2.32 2.19 -1.04", "O -0.04 1.68 -2.42", "O 2.55 -0.07 -2.25", "Ru 0.51 -0.22 -2.46", "Ru 3.21 -1.94 -2.41", "Ru -2.05 1.55 -2.41", "Ru 1.12 3.27 -2.31", "Ru 0.04 -3.72 -2.34", "O -1.44 -0.32 -2.64", "O -2.66 3.45 -2.29", "O 3.80 -3.84 -2.32", "Ru 3.69 1.58 -2.30", "O -3.98 1.45 -2.38", "Ru -2.55 -1.88 -2.34"]}}, "lone_adatom": {"binding_against_the_free_atom_eV": {"PBEsol": 3.98, "r²SCAN+rVV10": 3.25, "RPBE": 2.52}, "in_PBEsol": {"each_atom's_nearest_in_the_slab_ang": ["O 1.95, O 1.99"], "heights_over_the_clean_slab's_highest_atom_but_H_ang": [0.55], "largest_move_of_a_slab_atom_but_H_ang": 0.24, "bader_charge_e": 0.54, "atoms'_Hirshfeld_moments_muB": [0.0], "moment_of_the_cell_muB": 2.2, "work_function_eV": 5.0}}, "free_atom's_unpaired_electrons": {"PBEsol": 3.0, "r²SCAN+rVV10": 3.0, "RPBE": 3.0}, "bulk_metal_cohesive_energy_eV": {"PBEsol": 6.67, "r²SCAN+rVV10": 5.79, "RPBE": 4.99}, "clean_slab_in_PBEsol": {"work_function_eV": 5.39}, "other_runs": "Those of the lone adatom, the clean slab and the other references are in this pair's record of two atoms, and each smaller cluster's in its own.", "notes_on_the_results": {"doubts": ["Under the lone adatom, the slab's own moment changed by -4 μB in PBEsol.", "The lone adatom is only metastable. A separate search found one that stretches or opens a bond of the surface, and is more strongly bound by 0.24 eV in RPBE (9% of its binding).", "The clean slab is magnetic in PBEsol, r²SCAN+rVV10 and RPBE, which may be an artefact, and the energies there include whatever of that magnetism the metal quenches."]}, "run_times": ["relaxations with a learned potential, and not DFT, 5 runs (114 atoms): 2 to 36 s each on one shared H100.", "search for a cluster's structures on the learned potential PET-MAD-S v1.6.0 (114 atoms): 1,163 s on 8 vCPUs (AMD EPYC).", "search for a cluster's structures on the learned potential PET-OMat-S v1.0.0 (114 atoms): 849 s on 8 vCPUs (AMD EPYC).", "PBEsol points of a first look at a cluster, in the DFT code, 9 runs (114 atoms): 154 to 610 s each on 16 vCPUs (AMD EPYC, Intel Xeon).", "PBEsol points of a first look at a cluster (first steps chosen on PET-OMat-S v1.0.0, corrected to them), in the DFT code, 9 runs (114 atoms): 183 to 432 s each on 16 vCPUs (AMD EPYC, Intel Xeon).", "PBEsol points of a first look at a cluster (first steps chosen on PET-MAD-S v1.6.0, corrected to them), in the DFT code, 5 runs (114 atoms): 149 to 516 s each on 16 vCPUs (AMD EPYC, Intel Xeon).", "PBEsol points that relax a cluster (first steps chosen on PET-MAD-S v1.6.0, corrected to them), in the DFT code, 3 runs (114 atoms): 220 to 332 s each on 16 vCPUs (AMD EPYC).", "PBEsol points that relax a cluster (first steps chosen on PET-OMat-S v1.0.0, corrected to them), in the DFT code (114 atoms): 285 s on 16 vCPUs (AMD EPYC).", "PBEsol points that relax a cluster, in the DFT code, 3 runs (114 atoms): 186 to 450 s each on 16 vCPUs (AMD EPYC).", "PBEsol points that relax a cluster, with the search for lower states (first steps chosen on PET-OMat-S v1.0.0, corrected to them), in the DFT code (114 atoms): 754 s on 32 vCPUs (AMD EPYC).", "PBEsol points that relax a cluster, with the search for lower states (first steps chosen on PET-MAD-S v1.6.0, corrected to them), in the DFT code, 3 runs (114 atoms): 425 to 616 s each on 32 vCPUs (AMD EPYC).", "r²SCAN+rVV10 points that relax a cluster, with the search for lower states (first steps chosen on PET-OMat-S v1.0.0, corrected to them), in the DFT code (114 atoms): 884 s on 32 vCPUs (AMD EPYC).", "RPBE points that relax a cluster, with the search for lower states (first steps chosen on PET-OMat-S v1.0.0, corrected to them), in the DFT code (114 atoms): 1,111 s on 32 vCPUs (AMD EPYC).", "PBEsol single points of a cluster lifted off its slab, with the search for lower states, in the DFT code, 2 runs (6 atoms): 97 to 335 s each on 8 vCPUs (AMD EPYC, Intel Xeon).", "r²SCAN+rVV10 points that relax a cluster, with the search for lower states (first steps chosen on PET-MAD-S v1.6.0, corrected to them), in the DFT code (114 atoms): 2,170 s on 32 vCPUs (Intel Xeon).", "RPBE points that relax a cluster, with the search for lower states (first steps chosen on PET-MAD-S v1.6.0, corrected to them), in the DFT code (114 atoms): 1,953 s on 32 vCPUs (AMD EPYC)."]}